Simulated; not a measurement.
{"formula": "Sr2AlS8O28", "space_group": "P2_1/c", "property": "magnetic ground state among collinear orders", "method": {"name": "r²SCAN", "program": "dft", "known_error": "On oxides and halides that come out as metals without a U in our tests, it told rightly whether a magnet has a net moment or is an antiferromagnet in 25 of 44, and gave moments to 32 of 38 that have no magnetic order. Its competing phases and elements may have used any of our builds. Put on one zero, their energies agreed within 0.13 meV per atom in nine of ten, but about one magnetic run in fifty ended in another state."}, "notes": ["The moments are spins alone, and a site's is that within a sphere whose radius is about 0.4 of its atom's shortest bond.", "A label such as O2 counts that element's sites, in the structure's order.", "Without a U, r²SCAN can turn an insulating oxide or halide with moments into a metal.", "r²SCAN can give a metal moments that are too large, or that the real one lacks, and can choose the wrong order."], "caution": "Some of these results are doubtful; see the notes after them.", "structure": {"cell": {"a": 7.003, "b": 13.277, "c": 13.266, "beta": 114.36}, "sites": [["Sr", "4e", 0.3596, 0.1442, 0.6644], ["Al", "2a", 0, 0, 0], ["S", "4e", 0.1168, 0.7186, 0.5862], ["S", "4e", 0.1888, 0.5237, 0.8992], ["S", "4e", 0.2725, 0.08, 0.2325], ["S", "4e", 0.2861, 0.148, 0.9427], ["O", "4e", 0.0299, 0.6982, 0.0124], ["O", "4e", 0.0324, 0.0447, 0.6574], ["O", "4e", 0.0525, 0.1894, 0.8624], ["O", "4e", 0.0944, 0.0213, 0.1531], ["O", "4e", 0.1307, 0.6266, 0.5265], ["O", "4e", 0.2268, 0.0799, 0.3426], ["O", "4e", 0.2444, 0.0589, 0.9977], ["O", "4e", 0.2585, 0.1851, 0.2067], ["O", "4e", 0.2537, 0.0082, 0.5123], ["O", "4e", 0.3201, 0.6001, 0.8828], ["O", "4e", 0.3031, 0.7362, 0.6841], ["O", "4e", 0.3703, 0.1223, 0.8647], ["O", "4e", 0.391, 0.2263, 0.0204], ["O", "4e", 0.4698, 0.0314, 0.2584]], "relaxed_in": "r²SCAN", "starting_structure": "a guess, made by putting other elements into another crystal's structure, and relaxing or resizing it with learned potentials"}, "values": {"magnetic_order": "ferromagnetic", "kind_of_order_is_decided_in_this_method": false, "net_moment_μB_per_formula_unit": 1.0, "magnetisation_T": 0.021, "site_moments_μB": {"O2": 0.1, "O9": 0.09, "O10": 0.1}, "spin_polarisation_at_fermi_level_percent": -72, "whole_band_gap_of_the_insulating_spin_eV": 6.68, "list_of_orders": [{"order": "parallel spins", "energy_meV_per_magnetic_atom": 0}, {"order": "no moments", "energy_meV_per_magnetic_atom": 13.8}]}, "ground_state": {"method": "r²SCAN", "program": "dft", "energy_above_hull_meV_per_atom": 12}, "notes_on_the_results": {"notes": ["By their coarse meshes of k-points, the list's energies can be several meV off.", "The polarisation is averaged over about 0.1 eV, and is negative since it favours the minority spin.", "The magnetic order is undecided, since a rougher run with opposed spins, which are slight within the atomic spheres, ended near or below parallel spins and wasn't followed up. The values are for the lowest of the other states.", "No state is clearly lower than this one, of those found from ten collinear starts. The list's distances and energies, per magnetic atom, are from rougher runs with fewer k-points, on the structure relaxed from parallel spins. With the two compared states relaxed and with the full k-points, the best other state lies 12.8 meV per magnetic atom higher. One rougher run, whose opposed spins are slight within the atomic spheres, ended 0.2 meV per magnetic atom above parallel spins, and isn't counted among the other states. So parallel spins may lead by less or not at all. The atoms that count as magnetic here are 21% of the O.", "The ground state's Fermi level lies about 0.1 eV below a gap of about 6.4 eV, with 2 holes between them for every 78 atoms. A functional without exact exchange, or a high symmetry, can spread out a carrier that the real crystal traps. It is a half-metal, with its gap in the majority spin. The polarisation's average reaches an edge of that gap, so the polarisation isn't a half-metal's 100% in the other spin, and the crystal may only be near one."]}}